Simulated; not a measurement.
{"material": "amorphous As₄₇Ga₈Si₅Se₃₂Te₈", "family": "chalcogenide glasses", "design": {"Ge": 0, "As": 47, "Sb": 0, "Si": 5, "Ga": 8, "chalcogens": {"Se": 80, "Te": 20}}, "nominal_atomic_percent": {"As": 47, "Ga": 8, "Si": 5, "Se": 32.0, "Te": 8.0}, "method": "One small cell of this glass, which a learned potential quenched from the melt. r²SCAN-D3 in the DFT code relaxed the atoms without spin, in a cell whose volume the potential had set, and HSE06 was run on the result. A gap lies between a cell's highest filled and lowest empty levels at Γ. The gap without tail states leaves about four orbitals per hundred atoms out of each band. The formation energy is from the elements' crystals, with no correction. The quench is many orders of magnitude faster than any real melt's, and the glass has no hydrogen or pores, so a deposited film may be denser or lighter. This composition may crystallise or unmix when it is really melted. In tests r²SCAN-D3 lowered the potential's resting cells by 20 to 75 meV/atom, so the potential's structures are approximate.", "check_against_measurements": "None of these values has been checked against measurements.", "atoms_in_the_cell": {"As": 37, "Ga": 7, "Se": 25, "Si": 4, "Te": 6}, "shows_crystalline_order": false, "formation_energy_ev_per_atom": -0.105, "r2scan_gap_ev": 0.241, "r2scan_gap_without_tail_states_ev": 1.318, "hse06_gap_ev": 0.42, "hse06_gap_without_tail_states_ev": 1.707, "relaxation": {"converged": true, "steps": 7, "energy_change_ev": -1.145, "largest_force_left_ev_per_angstrom": 0.063}, "structure_from_the_learned_potential": {"cubic_cell_side_angstrom": 13.17, "positions_angstrom": {"As": [[5.885, 7.22, 5.533], [2.994, 9.175, 3.767], [9.053, 12.118, 5.803], [2.825, 8.727, 8.954], [5.387, 11.373, 1.487], [0.099, 6.377, 12.85], [11.119, 12.919, 8.468], [3.255, 12.026, 9.022], [7.765, 8.511, 0.513], [9.209, 0.918, 7.27], [8.469, 1.14, 11.055], [7.931, 13.126, 3.792], [7.183, 10.828, 3.139], [9.981, 2.76, 9.858], [6.425, 2.772, 8.68], [11.02, 7.477, 12.741], [4.636, 5.979, 7.303], [12.055, 1.494, 10.006], [1.635, 1.568, 4.415], [0.043, 10.739, 9.369], [6.58, 10.385, 12.611], [13.005, 4.157, 11.835], [4.357, 3.779, 6.06], [2.65, 2.111, 2.23], [11.75, 0.544, 12.322], [4.823, 9.073, 11.428], [12.733, 3.159, 1.095], [12.612, 5.504, 1.924], [10.511, 2.318, 0.489], [7.359, 0.47, 8.926], [7.873, 7.72, 6.975], [10.563, 4.041, 11.828], [1.818, 10.551, 7.616], [9.603, 6.219, 11.171], [3.32, 8.188, 0.02], [0.948, 8.762, 10.599], [1.922, 10.102, 12.507]], "Ga": [[5.091, 1.856, 2.89], [10.659, 6.159, 8.913], [12.535, 1.991, 3.455], [11.494, 12.089, 5.184], [4.606, 5.166, 11.108], [0.851, 11.94, 2.191], [11.153, 4.623, 6.227]], "Se": [[4.236, 1.052, 11.336], [5.976, 7.096, 10.824], [3.24, 0.905, 7.723], [12.307, 4.508, 8.349], [1.337, 12.525, 10.416], [10.688, 2.814, 4.758], [9.87, 12.406, 11.578], [8.95, 5.308, 7.256], [6.582, 1.531, 0.961], [3.034, 4.143, 9.601], [12.556, 9.895, 5.132], [11.201, 8.444, 8.254], [2.41, 11.489, 3.96], [10.342, 6.192, 1.526], [0.14, 10.01, 0.902], [9.013, 10.224, 1.711], [5.773, 0.365, 4.695], [2.107, 0.289, 0.792], [9.103, 8.52, 5.065], [6.14, 7.679, 2.141], [6.781, 3.735, 10.973], [12.226, 6.484, 5.135], [11.801, 12.859, 2.812], [12.737, 0.253, 6.774], [4.156, 4.346, 0.137]], "Si": [[4.211, 2.208, 9.336], [4.465, 9.226, 1.822], [5.401, 2.613, 12.55], [11.199, 8.312, 5.992]], "Te": [[4.862, 9.635, 5.615], [1.864, 4.045, 5.202], [2.187, 6.916, 7.145], [6.957, 10.166, 8.224], [8.511, 9.708, 10.394], [5.655, 4.244, 3.869]]}}, "structure_relaxed_by_dft": {"cubic_cell_side_angstrom": 13.17, "positions_angstrom": {"As": [[5.708, 7.157, 5.457], [3.088, 9.256, 3.701], [8.921, 12.155, 5.91], [2.808, 8.734, 8.953], [5.54, 11.384, 1.268], [0.262, 6.278, 12.874], [11.027, 12.765, 8.52], [3.245, 12.044, 9.209], [7.954, 8.48, 0.523], [9.249, 0.976, 7.287], [8.464, 1.067, 11.012], [7.883, 13.064, 3.852], [7.223, 10.791, 3.048], [10.106, 2.671, 9.706], [6.391, 2.805, 8.768], [11.197, 7.423, 12.58], [4.553, 5.98, 7.327], [12.132, 1.346, 9.949], [1.713, 1.671, 4.414], [0.017, 10.812, 9.618], [6.659, 10.243, 12.514], [0.062, 3.964, 12.011], [4.272, 3.818, 6.117], [2.604, 2.248, 2.192], [11.699, 0.51, 12.318], [4.777, 9.048, 11.412], [12.665, 3.166, 1.209], [12.58, 5.551, 1.971], [10.461, 2.38, 0.391], [7.392, 0.537, 8.861], [7.732, 7.635, 6.905], [10.772, 3.951, 11.666], [1.73, 10.648, 7.779], [9.714, 6.087, 11.191], [3.432, 8.088, 0.074], [0.932, 8.71, 10.665], [2.049, 9.99, 12.49]], "Ga": [[5.029, 1.93, 2.85], [10.481, 6.136, 8.816], [12.565, 1.859, 3.687], [11.387, 11.956, 5.205], [4.74, 5.221, 11.105], [0.861, 11.914, 2.129], [10.948, 4.627, 6.098]], "Se": [[4.448, 1.019, 11.507], [6.021, 7.162, 10.644], [3.252, 0.918, 7.924], [12.072, 4.402, 8.257], [1.352, 12.529, 10.656], [10.596, 2.953, 4.416], [9.782, 12.377, 11.747], [8.769, 5.301, 7.192], [6.766, 1.724, 1.099], [3.097, 4.149, 9.696], [12.416, 9.815, 4.995], [11.054, 8.442, 8.249], [2.413, 11.532, 3.945], [10.38, 6.341, 1.431], [0.196, 9.983, 0.846], [9.142, 10.176, 1.741], [5.618, 0.215, 4.534], [1.868, 0.436, 0.777], [8.966, 8.511, 5.056], [6.35, 7.726, 2.171], [6.868, 3.784, 10.955], [12.103, 6.478, 5.135], [11.784, 12.843, 2.907], [12.649, 0.087, 6.81], [4.431, 4.507, 0.192]], "Si": [[4.237, 2.186, 9.539], [4.629, 9.25, 1.779], [5.557, 2.675, 12.646], [11.07, 8.311, 5.963]], "Te": [[4.778, 9.621, 5.681], [1.794, 4.117, 5.278], [2.119, 6.934, 7.19], [6.901, 10.531, 7.926], [8.365, 9.965, 10.044], [5.77, 4.22, 4.028]]}}, "run_times": ["a learned potential's quench at 0.5 K/ps in LAMMPS, 4 melts to a run, 4 runs (400 atoms): 4,760 to 4,809 s each on 4 vCPUs (Intel Xeon).", "a learned potential's quench of 6 small cells in LAMMPS (81 atoms): 237 s on 4 vCPUs (AMD EPYC).", "r²SCAN-D3 relaxation, 6 runs (79 to 81 atoms): 88 to 478 s each on 16 vCPUs (AMD EPYC, Intel Xeon).", "r²SCAN-D3 single point, 6 runs (79 to 81 atoms): 9 to 26 s each on 16 vCPUs (AMD EPYC, Intel Xeon).", "HSE06 single point, 6 runs (79 to 81 atoms): 22 to 56 s each on 16 vCPUs (AMD EPYC, Intel Xeon)."]}